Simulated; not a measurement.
{"material": "F-43m CdTe(110) on C2/m Y₂Si₂O₇(010)", "family": "junctions of semiconductors and insulators", "design": {"substrate": "Y2Si2O7", "film": "CdTe", "fit": 1}, "method": "One abrupt interface between two stoichiometric slabs in vacuum, at 0 K, with the film strained to the substrate. Indices are on the axes of each space group's standard setting. Each crystal was relaxed beforehand in r²SCAN+rVV10 in VASP. The learned potential PET-MAD ranked its faces and endings, and with D3 chose the arrangement, and but for magnetic metals and some other magnets set the film's thinning and inner displacements and each slab's far face, which DFT holds as they are. r²SCAN+rVV10 in our DFT code (PAW, 480 eV, dipole correction) relaxed up to 6 Å on each side of the interface, and the same atoms of each slab alone, for up to three pairs of endings. The values are those of the pair with the highest work of separation less the cost of its two cuts, which is the potential's less what the bare slabs gain in DFT. Band edges are those of the unstrained bulk crystals in HSE06, plus any spin–orbit shift from r²SCAN in VASP, lined up by the atoms' potentials in each slab's middle, and followed to the interface along any field there.", "check_against_measurements": {"summary": "The valence offsets were compared with published measurements on 103 pairs, whatever face was measured, and the conduction offsets on 40, many of them derived from measured gaps. They were 0.91 and 0.93 eV off (root mean square). Half of the valence offsets were within 0.38 eV, but 19 missed by over 1 eV, and the worst by 3.9 eV. Sorted afterwards, those with a face that is said to be made neutral by a partly filled plane, or with a warning of a field, did no better than predicting no change, and those with a gap of over 6 eV were about 1.2 eV off. The work and the dipole are unchecked. About a fifth of the library was added after this comparison: most of its magnets, ordered alloys and semimetals, every crystal of over 24 atoms, and those with Pr, Nd or a noble gas.", "properties": {"valence offset": {"bar": "missed, with a mean error in a change of 0.92 eV, against a bar of 0.35 and 1.76 for predicting no change", "least_change_taken_as_resolved": "0.95 eV"}, "conduction offset": {"bar": "missed, with a mean error in a change of 0.70 eV, against a bar of 0.35 and 1.42 for predicting no change", "least_change_taken_as_resolved": "0.95 eV"}}}, "known_limit": "Our DFT code often warns that a k-mesh, which is shifted off Γ, lacks the crystal's symmetry. For 107 bulk crystals with that warning, the HSE06 gaps were within 0.1 eV of VASP's. Its effect on the slabs is untested.", "warnings": ["Nothing tests how far the two crystals would react in time, or whether this interface could be grown. Other faces, endings or oxygen contents can give very different values."], "caution": "Some of these results are doubtful; see the notes after them.", "substrate": {"formula": "Y2Si2O7", "space_group": "C2/m", "lattice_lengths_A": [6.876, 8.965, 4.718], "face": "(010)", "cells_in_the_ending": 1, "outer_planes_before_relaxing": "Y, O₂ at 0.4 Å, Si₂O₃ at 1.7 Å", "on_the_relaxed_bare_face": "each element's outermost atom lies at a depth of 0.0 Å for Y, 0.1 Å for O and 1.4 Å for Si", "hse06_gap_eV": 6.62, "r2scan_rvv10_gap_without_spin_orbit_coupling_eV": 5.37, "spin_orbit_coupling_included": true, "bare_ionisation_energy_eV": 6.27, "bare_electron_affinity_eV": -0.35}, "film": {"formula": "CdTe", "space_group": "F-43m", "lattice_lengths_A": [6.527, 6.527, 6.527], "face": "(110)", "cells_in_the_ending": 1, "outer_planes_before_relaxing": "CdTe, CdTe at 2.3 Å", "on_the_relaxed_bare_face": "each element's outermost atom lies at a depth of 0.0 Å for Te and 0.8 Å for Cd", "note": "The lattice lengths are the unstrained crystal's, and the bare levels the strained film's.", "hse06_gap_eV": 1.29, "r2scan_rvv10_gap_without_spin_orbit_coupling_eV": 1.17, "spin_orbit_coupling_included": true, "bare_ionisation_energy_eV": 5.48, "bare_electron_affinity_eV": 4.19}, "fit": "3 cells of CdTe(110) on 3 of Y₂Si₂O₇(010), with [1-10] along [001], in 95.3 Å² and 225 atoms; the film is strained by +4.1% and +1.3% in the plane and −2.4% along its normal", "values": {"valence_offset_eV": 2.87, "conduction_offset_eV": -2.46, "work_of_separation_J_per_m2": 0.64, "shortest_distance_across_A": 2.27, "interface_dipole_eV": 2.07, "alignment": "straddling (type I), with the lower conduction edge in CdTe and the higher valence edge in CdTe"}, "standard_errors": {}, "definitions": {"valence_offset_eV": "The film's valence edge less the substrate's.", "conduction_offset_eV": "The film's conduction edge less the substrate's.", "work_of_separation_J_per_m2": "The energy to part the interface into two relaxed slabs, with the film still strained.", "shortest_distance_across_A": "The shortest distance between an atom of the substrate and one of the film.", "interface_dipole_eV": "How far joining raises the film's levels against the substrate's, from where a common vacuum level puts them."}, "search": ["the learned potential PET-MAD, with D3's dispersion, relaxed 32 placings, and has a work of separation of 0.70 J/m² for this one", "Y₂Si₂O₇ ends, before relaxing and in one cell of its face, in Y, O₂ at 0.4 Å, Si₂O₃ at 1.7 Å", "CdTe ends, before relaxing and in one cell of its face, in CdTe, CdTe at 2.3 Å"], "other_endings": [], "bonding": "shortest distance across 2.27 Å (Cd–O, the film's atom first); contacts within 1.17 times their covalent radii and 0.7 Å of both atoms' shortest: Cd–O 6.3 per nm² at 2.27–2.38 Å, Te–Y 4.2 per nm² at 3.05–3.80 Å", "structure": {"cell_A": [[4.718, 0.0, 0.0], [0.522, 20.198, 0.0], [0.0, 0.0, 56.0]], "symbols": "Y O O Si Si O O O O O Y Y O O Si Si O O O O O Y Y O O Si Si O O O O O Y Y O O Si Si O O O O O Y Y O O Si Si O O O O O Y Y O O Si Si O O O O O Y Y O O Si Si O O O O O Y Y O O Si Si O O O O O Y Y O O Si Si O O O O O Y Y O O Si Si O O O O O Y Y O O Si Si O O O O O Y Y O O Si Si O O O O O Y Y O O Si Si O O O O O Y Y O O Si Si O O O O O Y Y O O Si Si O O O O O Y Cd Te Cd Te Cd Te Cd Te Cd Te Cd Te Cd Te Cd Te Cd Te Cd Te Cd Te Cd Te Cd Te Cd Te Cd Te Cd Te Cd Te Cd Te Cd Te Cd Te Cd Te Cd Te Cd Te Cd Te Cd Te Cd Te Cd Te Cd Te Cd Te Cd Te", "substrate_atoms": 165, "positions_from_the_learned_potential_A": [[4.02, 3.37, 6.52], [0.86, 1.82, 6.57], [2.45, 4.91, 6.57], [1.68, 5.27, 7.94], [1.64, 1.46, 7.94], [2.88, 20.2, 7.94], [0.42, 4.23, 8.09], [2.9, 2.5, 8.09], [2.61, 5.16, 9.29], [0.71, 1.57, 9.29], [4.02, 3.37, 9.82], [0.0, 0.0, 10.73], [4.74, 4.97, 11.18], [3.3, 1.76, 11.17], [2.37, 1.9, 12.5], [0.95, 4.84, 12.5], [1.66, 3.37, 12.5], [1.17, 0.81, 12.5], [2.14, 5.93, 12.5], [3.3, 1.78, 13.84], [4.74, 4.96, 13.84], [0.0, 0.0, 14.24], [4.02, 3.37, 15.25], [0.72, 1.59, 15.65], [2.6, 5.14, 15.65], [1.68, 5.26, 16.99], [1.64, 1.47, 16.99], [2.36, 0.0, 16.99], [0.48, 4.17, 16.99], [2.84, 2.56, 16.99], [2.6, 5.14, 18.33], [0.72, 1.59, 18.33], [4.02, 3.37, 18.73], [0.0, 0.0, 19.73], [4.74, 4.96, 20.13], [3.3, 1.78, 20.13], [2.37, 1.9, 21.47], [0.95, 4.84, 21.47], [1.66, 3.37, 21.47], [1.17, 0.81, 21.47], [2.14, 5.93, 21.47], [3.29, 1.78, 22.81], [4.74, 4.94, 22.81], [0.01, 0.01, 23.21], [4.02, 3.36, 24.22], [0.7, 1.6, 24.67], [2.55, 5.1, 24.49], [1.76, 5.3, 25.9], [1.62, 1.46, 26.02], [2.85, 20.19, 25.9], [0.57, 4.17, 25.97], [2.86, 2.53, 26.04], [2.88, 5.24, 27.05], [0.7, 1.63, 27.37], [4.09, 3.47, 27.63], [2.62, 10.1, 6.52], [4.18, 8.56, 6.57], [1.05, 11.65, 6.57], [5.0, 12.01, 7.94], [0.24, 8.19, 7.94], [0.96, 6.73, 7.94], [3.74, 10.96, 8.09], [1.5, 9.24, 8.09], [1.21, 11.9, 9.29], [4.03, 8.3, 9.29], [2.62, 10.1, 9.82], [3.32, 6.73, 10.73], [3.34, 11.7, 11.18], [1.9, 8.5, 11.17], [0.98, 8.63, 12.5], [4.26, 11.57, 12.5], [4.98, 10.1, 12.5], [4.49, 7.54, 12.5], [0.75, 12.66, 12.5], [1.9, 8.51, 13.84], [3.34, 11.69, 13.84], [3.32, 6.73, 14.24], [2.62, 10.1, 15.25], [4.04, 8.32, 15.65], [1.2, 11.88, 15.65], [4.99, 12.0, 16.99], [0.25, 8.2, 16.99], [0.96, 6.73, 16.99], [3.79, 10.91, 16.99], [1.45, 9.29, 16.99], [1.2, 11.88, 18.33], [4.04, 8.32, 18.33], [2.62, 10.1, 18.73], [3.32, 6.73, 19.73], [3.34, 11.69, 20.13], [1.9, 8.51, 20.13], [0.98, 8.63, 21.47], [4.26, 11.57, 21.47], [4.98, 10.1, 21.47], [4.49, 7.54, 21.47], [0.75, 12.66, 21.47], [1.88, 8.5, 22.81], [3.33, 11.67, 22.81], [3.33, 6.73, 23.2], [2.56, 10.09, 24.18], [3.97, 8.32, 24.67], [1.16, 11.88, 24.58], [4.97, 12.04, 25.93], [4.92, 8.17, 26.0], [0.96, 6.73, 25.88], [3.76, 10.93, 25.91], [1.4, 9.27, 25.98], [1.18, 11.87, 27.25], [4.04, 8.35, 27.37], [2.65, 10.17, 27.56], [1.22, 16.83, 6.52], [2.78, 15.29, 6.57], [4.37, 18.38, 6.57], [3.6, 18.74, 7.94], [3.56, 14.93, 7.94], [4.28, 13.46, 7.94], [2.34, 17.69, 8.09], [4.82, 15.97, 8.09], [4.53, 18.63, 9.29], [2.63, 15.04, 9.29], [1.22, 16.83, 9.82], [1.92, 13.47, 10.73], [1.94, 18.43, 11.18], [0.5, 15.23, 11.17], [4.3, 15.36, 12.5], [2.87, 18.3, 12.5], [3.58, 16.83, 12.5], [3.1, 14.27, 12.5], [4.07, 19.39, 12.5], [0.5, 15.24, 13.84], [1.94, 18.42, 13.84], [1.92, 13.46, 14.24], [1.22, 16.83, 15.25], [2.64, 15.05, 15.65], [4.52, 18.61, 15.65], [3.6, 18.73, 16.99], [3.57, 14.93, 16.99], [4.28, 13.46, 16.99], [2.4, 17.64, 16.99], [4.76, 16.02, 16.99], [4.52, 18.61, 18.33], [2.64, 15.05, 18.33], [1.22, 16.83, 18.73], [1.92, 13.46, 19.73], [1.94, 18.42, 20.13], [0.5, 15.24, 20.13], [4.3, 15.36, 21.47], [2.87, 18.3, 21.47], [3.58, 16.83, 21.47], [3.1, 14.27, 21.47], [4.07, 19.39, 21.47], [0.49, 15.23, 22.82], [1.93, 18.4, 22.81], [1.93, 13.48, 23.21], [1.17, 16.83, 24.21], [2.57, 15.06, 24.68], [4.44, 18.58, 24.51], [3.6, 18.75, 25.9], [3.49, 14.94, 26.03], [4.21, 13.47, 25.94], [2.4, 17.64, 25.95], [4.72, 16.01, 26.03], [4.64, 18.63, 27.12], [2.57, 15.1, 27.38], [1.23, 16.92, 27.64], [2.1, 9.66, 48.71], [4.46, 8.38, 49.48], [4.58, 13.55, 47.15], [2.2, 11.92, 47.06], [2.12, 10.14, 44.83], [4.46, 8.51, 44.83], [4.39, 6.78, 42.57], [2.19, 11.88, 42.57], [2.12, 10.14, 40.32], [4.46, 8.51, 40.32], [4.56, 13.51, 38.07], [2.19, 11.88, 38.07], [2.12, 10.14, 35.82], [4.46, 8.51, 35.82], [4.56, 13.51, 33.56], [2.19, 11.88, 33.56], [1.84, 10.06, 31.41], [4.2, 8.4, 31.26], [1.67, 13.49, 28.77], [3.56, 11.85, 29.88], [1.92, 2.93, 48.71], [4.28, 1.65, 49.48], [4.4, 6.81, 47.15], [2.02, 5.18, 47.06], [1.94, 3.41, 44.83], [4.29, 1.78, 44.83], [4.22, 0.05, 42.57], [2.02, 5.15, 42.57], [1.94, 3.41, 40.32], [4.29, 1.78, 40.32], [4.39, 6.78, 38.07], [2.02, 5.15, 38.07], [1.94, 3.41, 35.82], [4.29, 1.78, 35.82], [4.39, 6.78, 33.56], [2.02, 5.15, 33.56], [1.68, 3.25, 31.55], [4.06, 1.75, 31.14], [3.48, 6.7, 28.85], [1.1, 5.21, 29.58], [2.27, 16.39, 48.71], [4.63, 15.11, 49.48], [4.23, 0.08, 47.15], [2.37, 18.65, 47.06], [2.29, 16.88, 44.83], [4.64, 15.25, 44.83], [4.56, 13.51, 42.57], [2.37, 18.61, 42.57], [2.29, 16.88, 40.32], [4.64, 15.25, 40.32], [4.22, 0.05, 38.07], [2.37, 18.61, 38.07], [2.29, 16.88, 35.82], [4.64, 15.25, 35.82], [4.22, 0.05, 33.56], [2.37, 18.61, 33.56], [2.71, 16.77, 31.42], [0.42, 15.19, 30.93], [4.51, 0.02, 28.73], [2.6, 18.88, 29.58]], "relaxed_positions_A": [[4.02, 3.37, 6.52], [0.86, 1.82, 6.57], [2.45, 4.91, 6.57], [1.68, 5.27, 7.94], [1.64, 1.46, 7.94], [2.88, 20.2, 7.94], [0.42, 4.23, 8.09], [2.9, 2.5, 8.09], [2.61, 5.16, 9.29], [0.71, 1.57, 9.29], [4.02, 3.37, 9.82], [0.0, 0.0, 10.73], [4.74, 4.97, 11.18], [3.3, 1.76, 11.17], [2.37, 1.9, 12.5], [0.95, 4.84, 12.5], [1.66, 3.37, 12.5], [1.17, 0.81, 12.5], [2.14, 5.93, 12.5], [3.3, 1.78, 13.84], [4.74, 4.96, 13.84], [0.0, 0.0, 14.24], [4.02, 3.37, 15.25], [0.72, 1.59, 15.65], [2.6, 5.14, 15.65], [1.68, 5.26, 16.99], [1.64, 1.47, 16.99], [2.36, 0.0, 16.99], [0.48, 4.17, 16.99], [2.84, 2.56, 16.99], [2.6, 5.14, 18.33], [0.72, 1.59, 18.33], [4.02, 3.37, 18.73], [0.0, 0.0, 19.73], [4.74, 4.96, 20.13], [3.3, 1.78, 20.13], [2.37, 1.9, 21.47], [0.95, 4.84, 21.47], [1.66, 3.37, 21.47], [1.17, 0.81, 21.47], [2.14, 5.93, 21.47], [3.3, 1.78, 22.81], [4.73, 4.95, 22.8], [0.01, 0.01, 23.21], [4.02, 3.36, 24.22], [0.71, 1.61, 24.66], [2.54, 5.09, 24.47], [1.75, 5.29, 25.89], [1.62, 1.46, 26.01], [2.85, 20.19, 25.89], [0.56, 4.17, 25.97], [2.86, 2.53, 26.03], [2.89, 5.23, 27.04], [0.7, 1.63, 27.36], [4.08, 3.46, 27.63], [2.62, 10.1, 6.52], [4.18, 8.56, 6.57], [1.05, 11.65, 6.57], [5.0, 12.01, 7.94], [0.24, 8.19, 7.94], [0.96, 6.73, 7.94], [3.74, 10.96, 8.09], [1.5, 9.24, 8.09], [1.21, 11.9, 9.29], [4.03, 8.3, 9.29], [2.62, 10.1, 9.82], [3.32, 6.73, 10.73], [3.34, 11.7, 11.18], [1.9, 8.5, 11.17], [0.98, 8.63, 12.5], [4.26, 11.57, 12.5], [4.98, 10.1, 12.5], [4.49, 7.54, 12.5], [0.75, 12.66, 12.5], [1.9, 8.51, 13.84], [3.34, 11.69, 13.84], [3.32, 6.73, 14.24], [2.62, 10.1, 15.25], [4.04, 8.32, 15.65], [1.2, 11.88, 15.65], [4.99, 12.0, 16.99], [0.25, 8.2, 16.99], [0.96, 6.73, 16.99], [3.79, 10.91, 16.99], [1.45, 9.29, 16.99], [1.2, 11.88, 18.33], [4.04, 8.32, 18.33], [2.62, 10.1, 18.73], [3.32, 6.73, 19.73], [3.34, 11.69, 20.13], [1.9, 8.51, 20.13], [0.98, 8.63, 21.47], [4.26, 11.57, 21.47], [4.98, 10.1, 21.47], [4.49, 7.54, 21.47], [0.75, 12.66, 21.47], [1.89, 8.5, 22.81], [3.33, 11.68, 22.81], [3.33, 6.73, 23.2], [2.56, 10.09, 24.18], [3.98, 8.33, 24.66], [1.14, 11.87, 24.58], [4.96, 12.03, 25.93], [4.92, 8.17, 25.98], [0.96, 6.72, 25.87], [3.76, 10.92, 25.92], [1.41, 9.27, 25.98], [1.18, 11.86, 27.24], [4.05, 8.35, 27.36], [2.64, 10.15, 27.57], [1.22, 16.83, 6.52], [2.78, 15.29, 6.57], [4.37, 18.38, 6.57], [3.6, 18.74, 7.94], [3.56, 14.93, 7.94], [4.28, 13.46, 7.94], [2.34, 17.69, 8.09], [4.82, 15.97, 8.09], [4.53, 18.63, 9.29], [2.63, 15.04, 9.29], [1.22, 16.83, 9.82], [1.92, 13.47, 10.73], [1.94, 18.43, 11.18], [0.5, 15.23, 11.17], [4.3, 15.36, 12.5], [2.87, 18.3, 12.5], [3.58, 16.83, 12.5], [3.1, 14.27, 12.5], [4.07, 19.39, 12.5], [0.5, 15.24, 13.84], [1.94, 18.42, 13.84], [1.92, 13.46, 14.24], [1.22, 16.83, 15.25], [2.64, 15.05, 15.65], [4.52, 18.61, 15.65], [3.6, 18.73, 16.99], [3.57, 14.93, 16.99], [4.28, 13.46, 16.99], [2.4, 17.64, 16.99], [4.76, 16.02, 16.99], [4.52, 18.61, 18.33], [2.64, 15.05, 18.33], [1.22, 16.83, 18.73], [1.92, 13.46, 19.73], [1.94, 18.42, 20.13], [0.5, 15.24, 20.13], [4.3, 15.36, 21.47], [2.87, 18.3, 21.47], [3.58, 16.83, 21.47], [3.1, 14.27, 21.47], [4.07, 19.39, 21.47], [0.49, 15.23, 22.81], [1.93, 18.4, 22.8], [1.93, 13.48, 23.22], [1.17, 16.83, 24.21], [2.58, 15.06, 24.67], [4.44, 18.57, 24.5], [3.59, 18.74, 25.89], [3.49, 14.93, 26.02], [4.21, 13.47, 25.94], [2.39, 17.63, 25.95], [4.72, 16.0, 26.02], [4.65, 18.62, 27.11], [2.57, 15.1, 27.37], [1.22, 16.91, 27.64], [2.11, 9.68, 48.72], [4.48, 8.39, 49.5], [4.59, 13.56, 47.16], [2.22, 11.93, 47.07], [2.13, 10.16, 44.84], [4.48, 8.53, 44.84], [4.41, 6.79, 42.59], [2.21, 11.9, 42.59], [2.13, 10.16, 40.33], [4.48, 8.53, 40.33], [4.58, 13.53, 38.08], [2.21, 11.9, 38.08], [2.13, 10.16, 35.83], [4.48, 8.53, 35.83], [4.58, 13.53, 33.58], [2.21, 11.9, 33.58], [1.88, 10.07, 31.41], [4.24, 8.42, 31.26], [1.64, 13.49, 28.75], [3.55, 11.9, 29.89], [1.94, 2.94, 48.72], [4.3, 1.66, 49.5], [4.42, 6.83, 47.16], [2.04, 5.2, 47.07], [1.96, 3.43, 44.84], [4.31, 1.8, 44.84], [4.23, 0.06, 42.59], [2.03, 5.16, 42.59], [1.96, 3.43, 40.33], [4.31, 1.8, 40.33], [4.41, 6.79, 38.08], [2.03, 5.16, 38.08], [1.96, 3.43, 35.83], [4.31, 1.8, 35.83], [4.41, 6.79, 33.58], [2.03, 5.16, 33.58], [1.71, 3.27, 31.54], [4.09, 1.76, 31.16], [3.48, 6.69, 28.82], [1.12, 5.24, 29.59], [2.29, 16.41, 48.72], [4.65, 15.13, 49.5], [4.24, 0.1, 47.16], [2.39, 18.67, 47.07], [2.31, 16.89, 44.84], [4.65, 15.26, 44.84], [4.58, 13.53, 42.59], [2.38, 18.63, 42.59], [2.31, 16.89, 40.33], [4.65, 15.26, 40.33], [4.23, 0.06, 38.08], [2.38, 18.63, 38.08], [2.31, 16.89, 35.83], [4.65, 15.26, 35.83], [4.23, 0.06, 33.58], [2.38, 18.63, 33.58], [2.75, 16.79, 31.42], [0.44, 15.22, 30.95], [4.51, 0.02, 28.72], [2.61, 18.91, 29.59]], "largest_force_eV_per_A": 0.035}, "notes_on_the_results": {"warnings": ["The joined cell has rearranged, moving an atom of Cd in CdTe by 1.8 Å, and another search could end elsewhere."]}, "run_times": ["structure search with the learned potential PET-MAD and D3 (225 atoms): 647 s on 16 vCPUs (AMD EPYC).", "r²SCAN+rVV10 potentials and edges of a bulk crystal in our DFT code, 2 runs (2 to 11 atoms): 4 to 6 s each on 16 vCPUs (AMD EPYC).", "HSE06 band edges of a bulk crystal in our DFT code, 2 runs (2 to 11 atoms): 8 to 9 s each on 16 vCPUs (AMD EPYC).", "r²SCAN+rVV10 relaxation of a slab in our DFT code, 3 runs (60 to 225 atoms): 68 to 1,309 s each on 16 vCPUs (AMD EPYC, Intel Xeon).", "r²SCAN+rVV10 single point of a slab in our DFT code (225 atoms): 297 s on 60 vCPUs (AMD EPYC).", "r²SCAN+rVV10 single point of a slab in our DFT code, 2 runs (60 to 165 atoms): 125 to 127 s each on 16 vCPUs (AMD EPYC, Intel Xeon)."]}